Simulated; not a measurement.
{"series": "Selective deposition: Mo(PhEt)₂ [bis(ethylbenzene)molybdenum] on a layer of AcOH [acetic acid] on each surface", "what_changes": "the surface", "about": "These values are gathered from the members' own records, and the series may have further members that aren't given here. A pair of members is compared in the methods that have both. The methods disagree on it if two put it in opposite orders, each by more than any stated margin, and it's otherwise too close to tell if one is within that margin. Signs are counted likewise. A percentage is null where the mean size is within the margin. Agreement between methods doesn't show that they're right.", "quantities": [{"quantity": "the whole precursor's adsorption energy on the full layer, in eV", "methods_and_checks": ["Plane-wave PAW DFT on slabs in the DFT code. Learned potentials proposed the structures, r²SCAN+rVV10 converged them, and any other method is a single point on those. Energies have no zero-point terms. Each member has the fastest of its searched reactions, by transition-state theory at 250 °C and 10 Pa, so the sort can change along the series. A product can fall back until its by-product leaves, or until a further step uses it up, which is assumed to take a second. An H atom that splits off an arriving molecule on a metal is assumed not to return. The layer is one packing in a small periodic cell, on an ideal slab, and a missing molecule repeats in every cell. A real layer has a range of gaps, and boundaries and dirt, and can spread aside to make room. A co-reactant can also change it, as by hydrolysing a silane's remaining ligands. So these numbers don't say whether a real film grows. No barrier in a layer has been checked against a measurement. Forty cases on layers were searched again, from another seed and with twice the effort. In r²SCAN+rVV10, 76 bound states moved by 0.06 eV on average (5% of the binding), and three were lower by 0.2 to 0.9 eV. 126 reactions' tops moved by 0.15 eV (13% of their mean distance from the gas's level): 12 were lower by 0.2 to 1.3 eV, and 14 higher by 0.2 to 1.0. So the fastest rate at 250 °C moved over a hundredfold on 17 of 75 faces. Both searches share their potentials and their rules for sites, and can miss the same path. These are calculated steps on ideal slabs, and no forecast of whether or where a film grows, even where the methods agree. A rule that we built on such steps called 22 of 50 published cases of selective deposition rightly (44%), where always saying “no selectivity” gets 25."], "members": [{"member": "amorphous Al₂O₃ with 7.2 OH per nm²", "r²SCAN+rVV10": -0.8, "rev-vdW-DF2": -0.67, "optB88-vdW": -1.01, "HSE06-D3(BJ)": -0.79}, {"member": "amorphous SiO₂ with 4.1 OH per nm²", "r²SCAN+rVV10": -0.7, "rev-vdW-DF2": -0.56, "optB88-vdW": -0.98, "HSE06-D3(BJ)": -0.74}, {"member": "amorphous Si₃N₄ with 4.3 NH₂ and 4.3 NH per nm²", "r²SCAN+rVV10": -0.96, "rev-vdW-DF2": -0.83, "optB88-vdW": -1.23, "HSE06-D3(BJ)": -1.0}, {"member": "bare TiN(100)", "r²SCAN+rVV10": -0.6, "rev-vdW-DF2": -0.4, "optB88-vdW": -0.74}]}, {"quantity": "the energy of the fastest reaction's top on the full layer, from the reactants, in eV", "methods_and_checks": ["Plane-wave PAW DFT on slabs in the DFT code. Learned potentials proposed the structures, r²SCAN+rVV10 converged them, and any other method is a single point on those. Energies have no zero-point terms. Each member has the fastest of its searched reactions, by transition-state theory at 250 °C and 10 Pa, so the sort can change along the series. A product can fall back until its by-product leaves, or until a further step uses it up, which is assumed to take a second. An H atom that splits off an arriving molecule on a metal is assumed not to return. The layer is one packing in a small periodic cell, on an ideal slab, and a missing molecule repeats in every cell. A real layer has a range of gaps, and boundaries and dirt, and can spread aside to make room. A co-reactant can also change it, as by hydrolysing a silane's remaining ligands. So these numbers don't say whether a real film grows. No barrier in a layer has been checked against a measurement. Forty cases on layers were searched again, from another seed and with twice the effort. In r²SCAN+rVV10, 76 bound states moved by 0.06 eV on average (5% of the binding), and three were lower by 0.2 to 0.9 eV. 126 reactions' tops moved by 0.15 eV (13% of their mean distance from the gas's level): 12 were lower by 0.2 to 1.3 eV, and 14 higher by 0.2 to 1.0. So the fastest rate at 250 °C moved over a hundredfold on 17 of 75 faces. Both searches share their potentials and their rules for sites, and can miss the same path. These are calculated steps on ideal slabs, and no forecast of whether or where a film grows, even where the methods agree. A rule that we built on such steps called 22 of 50 published cases of selective deposition rightly (44%), where always saying “no selectivity” gets 25."], "members": [{"member": "amorphous Al₂O₃ with 7.2 OH per nm²", "note": "[C₂H₃O₂]* + Mo(PhEt)₂ → [C₂H₃O₂]Mo(PhEt)* + PhEt, where the inhibitor's group is in square brackets.", "r²SCAN+rVV10": 0.63, "rev-vdW-DF2": 0.79, "optB88-vdW": 0.36, "HSE06-D3(BJ)": 0.78}, {"member": "amorphous SiO₂ with 4.1 OH per nm²", "note": "[C₂H₃O₂]* + Mo(PhEt)₂ → [C₂H₃O₂]Mo(PhEt)* + PhEt, where the inhibitor's group is in square brackets. Its top is a constrained structure, and no saddle.", "r²SCAN+rVV10": 1.37, "rev-vdW-DF2": 1.43, "optB88-vdW": 0.96, "HSE06-D3(BJ)": 1.5}, {"member": "amorphous Si₃N₄ with 4.3 NH₂ and 4.3 NH per nm²", "note": "[C₂H₃O₂]* + Mo(PhEt)₂ → [C₂H₃O₂]Mo(PhEt)* + PhEt, where the inhibitor's group is in square brackets. Its top is a constrained structure, and no saddle.", "r²SCAN+rVV10": 1.51, "rev-vdW-DF2": 1.52, "optB88-vdW": 1.11, "HSE06-D3(BJ)": 1.65}, {"member": "bare TiN(100)", "note": "[C₂H₃O₂]* + Mo(PhEt)₂ → [C₂H₃O₂]Mo(PhEt)* + PhEt, where the inhibitor's group is in square brackets.", "r²SCAN+rVV10": 3.03, "rev-vdW-DF2": 3.32, "optB88-vdW": 2.85}]}, {"quantity": "the whole precursor's adsorption energy on the layer with one molecule missing, in eV", "methods_and_checks": ["Plane-wave PAW DFT on slabs in the DFT code. Learned potentials proposed the structures, r²SCAN+rVV10 converged them, and any other method is a single point on those. Energies have no zero-point terms. Each member has the fastest of its searched reactions, by transition-state theory at 250 °C and 10 Pa, so the sort can change along the series. A product can fall back until its by-product leaves, or until a further step uses it up, which is assumed to take a second. An H atom that splits off an arriving molecule on a metal is assumed not to return. The layer is one packing in a small periodic cell, on an ideal slab, and a missing molecule repeats in every cell. A real layer has a range of gaps, and boundaries and dirt, and can spread aside to make room. A co-reactant can also change it, as by hydrolysing a silane's remaining ligands. So these numbers don't say whether a real film grows. No barrier in a layer has been checked against a measurement. Forty cases on layers were searched again, from another seed and with twice the effort. In r²SCAN+rVV10, 76 bound states moved by 0.06 eV on average (5% of the binding), and three were lower by 0.2 to 0.9 eV. 126 reactions' tops moved by 0.15 eV (13% of their mean distance from the gas's level): 12 were lower by 0.2 to 1.3 eV, and 14 higher by 0.2 to 1.0. So the fastest rate at 250 °C moved over a hundredfold on 17 of 75 faces. Both searches share their potentials and their rules for sites, and can miss the same path. These are calculated steps on ideal slabs, and no forecast of whether or where a film grows, even where the methods agree. A rule that we built on such steps called 22 of 50 published cases of selective deposition rightly (44%), where always saying “no selectivity” gets 25."], "members": [{"member": "amorphous Al₂O₃ with 7.2 OH per nm²", "r²SCAN+rVV10": -0.84, "rev-vdW-DF2": -0.74, "optB88-vdW": -1.1, "HSE06-D3(BJ)": -0.92}, {"member": "amorphous SiO₂ with 4.1 OH per nm²", "r²SCAN+rVV10": -0.67, "rev-vdW-DF2": -0.57, "optB88-vdW": -0.95, "HSE06-D3(BJ)": -0.72}, {"member": "amorphous Si₃N₄ with 4.3 NH₂ and 4.3 NH per nm²", "r²SCAN+rVV10": -1.07, "rev-vdW-DF2": -0.9, "optB88-vdW": -1.34, "HSE06-D3(BJ)": -1.1, "ωB97M-V": -1.28}, {"member": "bare TiN(100)", "r²SCAN+rVV10": -1.07, "rev-vdW-DF2": -0.84, "optB88-vdW": -1.29}]}, {"quantity": "the energy of the fastest reaction's top on the layer with one molecule missing, from the reactants, in eV", "methods_and_checks": ["Plane-wave PAW DFT on slabs in the DFT code. Learned potentials proposed the structures, r²SCAN+rVV10 converged them, and any other method is a single point on those. Energies have no zero-point terms. Each member has the fastest of its searched reactions, by transition-state theory at 250 °C and 10 Pa, so the sort can change along the series. A product can fall back until its by-product leaves, or until a further step uses it up, which is assumed to take a second. An H atom that splits off an arriving molecule on a metal is assumed not to return. The layer is one packing in a small periodic cell, on an ideal slab, and a missing molecule repeats in every cell. A real layer has a range of gaps, and boundaries and dirt, and can spread aside to make room. A co-reactant can also change it, as by hydrolysing a silane's remaining ligands. So these numbers don't say whether a real film grows. No barrier in a layer has been checked against a measurement. Forty cases on layers were searched again, from another seed and with twice the effort. In r²SCAN+rVV10, 76 bound states moved by 0.06 eV on average (5% of the binding), and three were lower by 0.2 to 0.9 eV. 126 reactions' tops moved by 0.15 eV (13% of their mean distance from the gas's level): 12 were lower by 0.2 to 1.3 eV, and 14 higher by 0.2 to 1.0. So the fastest rate at 250 °C moved over a hundredfold on 17 of 75 faces. Both searches share their potentials and their rules for sites, and can miss the same path. These are calculated steps on ideal slabs, and no forecast of whether or where a film grows, even where the methods agree. A rule that we built on such steps called 22 of 50 published cases of selective deposition rightly (44%), where always saying “no selectivity” gets 25."], "members": [{"member": "amorphous Al₂O₃ with 7.2 OH per nm²", "note": "[C₂H₃O₂]* + Mo(PhEt)₂ → [C₂H₃O₂]Mo(PhEt)* + PhEt, where the inhibitor's group is in square brackets.", "r²SCAN+rVV10": 0.84, "rev-vdW-DF2": 0.92, "optB88-vdW": 0.5, "HSE06-D3(BJ)": 0.93}, {"member": "amorphous SiO₂ with 4.1 OH per nm²", "note": "[C₂H₃O₂]* + Mo(PhEt)₂ → [C₂H₃O₂]Mo(PhEt)* + PhEt, where the inhibitor's group is in square brackets. Its top is a constrained structure, and no saddle. Its products apart lie higher still.", "r²SCAN+rVV10": 0.92, "rev-vdW-DF2": 0.99, "optB88-vdW": 0.52, "HSE06-D3(BJ)": 1.03}, {"member": "amorphous Si₃N₄ with 4.3 NH₂ and 4.3 NH per nm²", "note": "[C₂H₃O₂]* + Mo(PhEt)₂ → [C₂H₃O₂]Mo(PhEt)* + PhEt, where the inhibitor's group is in square brackets. Its top is a constrained structure, and no saddle.", "r²SCAN+rVV10": 0.85, "rev-vdW-DF2": 0.99, "optB88-vdW": 0.42, "HSE06-D3(BJ)": 0.97, "ωB97M-V": 0.94}, {"member": "bare TiN(100)", "note": "Mo(PhEt)₂ → Mo(PhEt)* + PhEt*. Its top is a constrained structure, and no saddle.", "r²SCAN+rVV10": 1.78, "rev-vdW-DF2": 2.08, "optB88-vdW": 1.55}]}]}